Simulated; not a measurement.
{"property": "segregation of a dopant, solute or vacancy to a planar fault", "host": "C", "host_structure": "diamond-cubic", "fault": "coherent twin boundary on (1 1 1)", "guest": "In on a site of C, neutral, with its carrier, as in a heavily doped crystal", "series": ["Guests on sites of C at the coherent twin boundary on (1 1 1) in diamond-cubic C"], "definition": "A segregation energy is that of the cell with the guest at a site, less that with it at the reference, 9.0 Å from the fault's middle. A negative one means that the fault binds the guest. The record is for this charge alone, which needn't be the stable one. The dopant's carrier stays in the cell, at 4.1×10²⁰ per cm³, so a shallow one stands for a heavily doped crystal, and not for a lone neutral dopant.", "method": "r²SCAN, with plane waves and PAW, in a fixed periodic cell of 432 sites, in which the faults lie 19 Å apart and the guest 8.7 Å from its images. The learned potential PET-MAD, which knows no charge, relaxed 24 starts, with the guest or its neighbours pushed off each site. r²SCAN relaxed every atom, from each ideal site, shaken and without symmetry. The plane waves faded out smoothly about a cutoff of 390 eV, with Gaussian smearing of 0.05 eV, and energies are taken to zero width. It was relaxed on 4×4×1 k-points, and its energy is on 8×8×1. The DFT code's search for lower electronic states ran on each final structure, and included magnetic ones. HSE06 and PBEsol repeated the main sites as single points on r²SCAN's structures, at 390 and 390 eV. The structures were scaled by 0.998 for PBEsol, which brings the pure host to that functional's own volume. HSE06 took the coarser mesh, and its energies add r²SCAN's change from that to the finer one. There is no spin–orbit coupling, and no vibration or temperature. Neighbours are listed out to 1.88 Å, or to 1.22 times the nearest one's distance if that is more.", "known_errors": "No segregation energy has been checked against a measurement. Wider or longer cells moved ten guests' energies by 0.003 eV (3%) on average, and at most by 0.019. A search with about three times the starts, and harder shakes, changed one of 32 cases drawn at random by over 0.01 eV: an interstitial H, by 0.08. None of those guests had a lone pair.", "segregation_energy_on_the_site_nearest_the_fault's_middle_eV": {"r2SCAN": -0.507, "HSE06": -0.486, "PBEsol": -0.488}, "agreement": "The methods agree on the sign. They span 0.021, or 4% of their mean size.", "sites": [{"height_ang": -0.78, "segregation_energy_eV": {"r2SCAN": -0.507, "HSE06": -0.486, "PBEsol": -0.488}, "r2SCAN": {"without_the_guest": {"stacking": "hexagonal", "neighbours_ang": "3 C at 1.543, 1 C at 1.565", "bader_charge_e": -0.01}, "neighbours_ang": "1 C at 1.888, 3 C at 1.914", "move_off_the_site_ang": 0.05, "bader_charge_e": 1.33, "moment_muB": 0.13, "segregation_on_the_coarser_mesh_eV": -0.507}}, {"height_ang": -1.3, "segregation_energy_eV": {"r2SCAN": -0.472, "HSE06": -0.44, "PBEsol": -0.42}, "r2SCAN": {"without_the_guest": {"stacking": "cubic", "neighbours_ang": "4 C at 1.542", "bader_charge_e": 0.01}, "neighbours_ang": "1 C at 1.889, 3 C at 1.925", "move_off_the_site_ang": 0.02, "bader_charge_e": 1.37, "moment_muB": 0.11, "segregation_on_the_coarser_mesh_eV": -0.471}}, {"height_ang": -2.84, "segregation_energy_eV": {"r2SCAN": 0.143}, "r2SCAN": {"without_the_guest": {"stacking": "cubic", "neighbours_ang": "4 C at 1.541", "bader_charge_e": 0.0}, "neighbours_ang": "1 C at 1.881, 3 C at 1.908", "move_off_the_site_ang": 0.0, "bader_charge_e": 1.34, "moment_muB": 0.13, "segregation_on_the_coarser_mesh_eV": 0.143}}, {"height_ang": -3.35, "segregation_energy_eV": {"r2SCAN": 0.007}, "r2SCAN": {"without_the_guest": {"stacking": "cubic", "neighbours_ang": "4 C at 1.542", "bader_charge_e": 0.0}, "neighbours_ang": "1 C at 1.887, 3 C at 1.910", "move_off_the_site_ang": 0.03, "bader_charge_e": 1.34, "moment_muB": 0.13, "segregation_on_the_coarser_mesh_eV": 0.008}}, {"height_ang": -7.46, "segregation_energy_eV": {"r2SCAN": 0.001}, "r2SCAN": {"without_the_guest": {"stacking": "cubic", "neighbours_ang": "4 C at 1.541", "bader_charge_e": 0.0}, "neighbours_ang": "1 C at 1.887, 3 C at 1.910", "move_off_the_site_ang": 0.03, "bader_charge_e": 1.34, "moment_muB": 0.13, "segregation_on_the_coarser_mesh_eV": 0.001}}, {"height_ang": -9.01, "role": "the reference", "stands_at_eV": 0.0, "r2SCAN": {"without_the_guest": {"stacking": "cubic", "neighbours_ang": "4 C at 1.541", "bader_charge_e": 0.0}, "neighbours_ang": "1 C at 1.887, 3 C at 1.910", "move_off_the_site_ang": 0.03, "bader_charge_e": 1.34, "moment_muB": 0.13}}], "relaxation_volume_at_the_reference_from_the_cell's_pressure_r2SCAN_ang3": 16.4, "clean_fault_r2SCAN": {"energy_mJ_per_m2": 122, "expansion_along_the_normal_ang": 0.028, "volume_for_each_site_ang3": 5.65}, "perfect_crystal_r2SCAN": {"space_group": "Fd-3m (227)", "unstrained_cell_to_which_the_indices_refer": {"a_ang": 3.56, "b_ang": 3.56, "c_ang": 3.56, "alpha": 90.0, "beta": 90.0, "gamma": 90.0}, "bulk_modulus_at_fixed_shape_and_sites_GPa": 452, "unstrained_gap_eV": 4.36}, "structures_r2SCAN": {"about": "The atoms are those nearest the guest, in Å from it, with z along the fault's normal.", "cell_ang": [[7.551, -4.36, 0.0], [0.0, 8.72, 0.0], [0.0, 0.0, 37.051]], "at_a_height_of_-0.78_ang": ["In 0.000 0.000 0.000", "C 0.000 0.000 1.888", "C -1.541 0.890 -0.705", "C 0.000 -1.779 -0.705", "C 1.541 0.890 -0.705", "C 1.311 2.219 -0.067", "C 2.577 0.026 -0.067", "C -1.266 -2.245 -0.067", "C 1.266 -2.245 -0.067", "C -2.577 0.026 -0.067", "C -1.311 2.219 -0.067", "C -1.278 0.738 2.138", "C 0.000 -1.475 2.138", "C 1.278 0.738 2.138", "C -1.311 0.757 -2.169", "C 0.000 -1.514 -2.169", "C 1.311 0.757 -2.169"], "at_the_reference": ["In 0.000 0.000 0.000", "C 0.000 0.000 1.887", "C 1.544 0.892 -0.686", "C 0.000 -1.783 -0.686", "C -1.544 0.892 -0.686", "C 1.306 2.221 -0.047", "C 2.576 0.021 -0.047", "C -1.270 -2.242 -0.047", "C 1.270 -2.242 -0.047", "C -2.577 0.021 -0.047", "C -1.307 2.221 -0.047", "C 1.275 -0.736 2.131", "C -1.276 -0.736 2.131", "C 0.000 1.473 2.131", "C 1.312 0.758 -2.149", "C 0.000 -1.515 -2.149", "C -1.312 0.758 -2.149"]}, "run_times": ["r²SCAN relaxation of the perfect crystal, in the DFT code (2 atoms): 6 s on 8 vCPUs (AMD EPYC).", "r²SCAN relaxation of a fault, with single points of it and of the perfect crystal, in the DFT code (36 atoms): 49 s on 16 vCPUs (AMD EPYC).", "a search of a guest's sites and forms on the learned potential PET-MAD (432 atoms): 596 s on 32 vCPUs (AMD EPYC).", "r²SCAN runs of the wide cell without a guest, in the DFT code, 2 runs (432 atoms): 135 to 683 s each on 16 vCPUs (Intel Xeon).", "r²SCAN relaxation and single point of a guest at one site, in the DFT code, 6 runs (432 atoms): 203 to 225 s each on one H100.", "HSE06 single points on r²SCAN's structures, in the DFT code (432 atoms): 994 s on one H100.", "PBEsol search for the perfect crystal's volume, in the DFT code (2 atoms): 3 s on 8 vCPUs (AMD EPYC).", "PBEsol single points on r²SCAN's structures, in the DFT code, 3 runs (432 atoms): 35 to 50 s each on one H100."]}